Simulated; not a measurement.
{"series": "Adsorption of the compounds MF6 on Mo(110), with half a layer of O in threefold hollows (2×1)", "what_changes": "the central atom M", "about": "These values are gathered from the members' own records, and the series may have further members that aren't given here. A pair of members is compared in the methods that have both. The methods disagree on it if two put it in opposite orders, each by more than any stated margin, and it's otherwise too close to tell if one is within that margin. Signs are counted likewise. A percentage is null where the mean size is within the margin. Agreement between methods doesn't show that they're right.", "quantities": [{"quantity": "adsorption energy, in eV", "methods_and_checks": ["Plane-wave PAW DFT, with one adsorbate in a periodic slab's cell. A learned potential proposed the poses, r²SCAN+rVV10 relaxed the best, and the other functionals took its lowest structure, which they relaxed again on metals and left as it was elsewhere, so another form may be lower in them. Each value is for the lowest structure found in which the adsorbate stays whole, counted from the clean slab and the free adsorbate, and is negative for binding. A member that reacted in every start, or in effect in its lowest structure, is missing. Reactions weren't searched for and no barrier was calculated, so a member with no remark on a lower product may be only metastable too. Members can also differ in their cell, as each one's coverage shows, and unlike surfaces in their slab's thickness and in how fully they're ended."], "members": [{"member": "SF6", "note": "0.9 per nm²; no bond to the surface; the search also met a lower product of a reaction, at -4.49 eV in r²SCAN+rVV10; its class is unchecked against measurements", "r²SCAN+rVV10": -0.33, "rev-vdW-DF2": -0.23}, {"member": "MoF6", "note": "0.9 per nm²; F bonded to the surface's Mo at 2.18 Å, with 1 Mo–F bond much stretched, with 2 Mo–O bonds of the slab opened; the search also met a lower product of a reaction, at -3.07 eV in r²SCAN+rVV10; its class is unchecked against measurements; its own record has a doubt", "r²SCAN+rVV10": -2.15, "rev-vdW-DF2": -1.35, "vdW-DF2": -1.59}, {"member": "WF6", "note": "0.9 per nm²; W bonded to the surface's O at 1.97 Å; its class is unchecked against measurements", "r²SCAN+rVV10": -0.87, "rev-vdW-DF2": -0.42, "vdW-DF2": -0.34}], "agreement": {"margin": 0.05, "all methods": {"on_each_member's_sign": {"agree": 3, "disagree": 0}, "on_each_pair's_order": {"agree": 3, "disagree": 0}}, "rev-vdW-DF2 against r²SCAN+rVV10": {"on_each_member's_sign": {"agree": 3, "disagree": 0}, "on_each_pair's_order": {"agree": 3, "disagree": 0}, "mean_difference": 0.45, "mean_absolute_difference_as_percent_of_the_mean_size": 40.3, "mean_absolute_difference_in_changes_between_members_as_percent_of_their_mean_size": 38.5}, "vdW-DF2 against r²SCAN+rVV10": {"on_each_member's_sign": {"agree": 2, "disagree": 0}, "on_each_pair's_order": {"agree": 1, "disagree": 0}, "mean_difference": 0.545, "mean_absolute_difference_as_percent_of_the_mean_size": 36.1, "mean_absolute_difference_in_changes_between_members_as_percent_of_their_mean_size": 2.3}}}]}